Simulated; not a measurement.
{"series": "Competing phases: perovskite SrTiO₃ with n times 1 La for Sr and 1 Al for Ti, with its cations in a quasi-random order, stress-free", "what_changes": "the share", "about": "These values are gathered from the members' own records, and the series may have further members that aren't given here. A pair of members is compared in the methods that have both. The methods disagree on it if two put it in opposite orders, each by more than any stated margin, and it's otherwise too close to tell if one is within that margin. Signs are counted likewise. A percentage is null where the mean size is within the margin. Agreement between methods doesn't show that they're right.", "quantities": [{"quantity": "its energy over the compounds into which it could split, in meV per formula unit", "methods_and_checks": ["DFT in VASP at 0 K, in small ordered cells, from structures that the learned potential PET-MAD proposed. Each functional has its own relaxations, but for HSE06, which is on the r²SCAN+rVV10 structures. For such cells it has no check against measurements. A doped cell is one arrangement in one shape of cell, either of which can decide the sign of a change."], "members": [{"member": "n = 1 in 8 formula units, Sr₇LaTi₇AlO₂₄", "r²SCAN+rVV10": 25.2, "PBEsol": 18.9, "LDA": 16.4, "HSE06": 28.4}, {"member": "n = 2 in 8 formula units, Sr₆La₂Ti₆Al₂O₂₄", "note": "As the cell repeats, its added La and Al atoms form endless rows of sites under 4 Å apart.", "r²SCAN+rVV10": 40.6, "PBEsol": 28.7, "LDA": 25.3, "HSE06": 37.2}, {"member": "n = 3 in 8 formula units, Sr₅La₃Ti₅Al₃O₂₄", "note": "As the cell repeats, its added La and Al atoms form endless sheets of sites under 4 Å apart.", "r²SCAN+rVV10": 46.5, "PBEsol": 34.0, "LDA": 29.0, "HSE06": 44.5}, {"member": "n = 4 in 8 formula units, Sr₄La₄Ti₄Al₄O₂₄", "note": "As the cell repeats, its added La and Al atoms form an endless network of sites under 4 Å apart.", "r²SCAN+rVV10": 65.3, "PBEsol": 50.0, "LDA": 47.5, "HSE06": 63.1}, {"member": "n = 6 in 8 formula units, Sr₂La₆Ti₂Al₆O₂₄", "note": "As the cell repeats, its remaining Sr and Ti atoms form endless rows of sites under 4 Å apart.", "r²SCAN+rVV10": 50.0, "PBEsol": 38.2, "LDA": 37.0, "HSE06": 44.9}], "agreement": {"margin": 1.5, "all methods": {"on_each_member's_sign": {"agree": 5, "disagree": 0}, "on_each_pair's_order": {"agree": 9, "disagree": 0, "too_close_to_tell": 1}}, "PBEsol against r²SCAN+rVV10": {"on_each_member's_sign": {"agree": 5, "disagree": 0}, "on_each_pair's_order": {"agree": 10, "disagree": 0}, "mean_difference": -11.6, "mean_absolute_difference_as_percent_of_the_mean_size": 25.4, "mean_absolute_difference_in_changes_between_members_as_percent_of_their_mean_size": 20.9}, "LDA against r²SCAN+rVV10": {"on_each_member's_sign": {"agree": 5, "disagree": 0}, "on_each_pair's_order": {"agree": 10, "disagree": 0}, "mean_difference": -14.5, "mean_absolute_difference_as_percent_of_the_mean_size": 31.8, "mean_absolute_difference_in_changes_between_members_as_percent_of_their_mean_size": 25.1}, "HSE06 against r²SCAN+rVV10": {"on_each_member's_sign": {"agree": 5, "disagree": 0}, "on_each_pair's_order": {"agree": 9, "disagree": 0, "too_close_to_tell": 1}, "mean_difference": -1.9, "mean_absolute_difference_as_percent_of_the_mean_size": 7.0, "mean_absolute_difference_in_changes_between_members_as_percent_of_their_mean_size": 20.1}}}]}